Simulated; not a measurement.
{"series": "Wet etching by F⁻ with NH₄⁺, with 3 further water molecules: Si(NH₂)₃ bound to N", "what_changes": "the group that leaves", "about": "These values are gathered from the members' own records, and the series may have further members that aren't given here. A pair of members is compared in the methods that have both. The methods disagree on it if two put it in opposite orders, each by more than any stated margin, and it's otherwise too close to tell if one is within that margin. Signs are counted likewise. A percentage is null where the mean size is within the margin. Agreement between methods doesn't show that they're right.", "quantities": [{"quantity": "the free-energy barrier at 25 °C, in kJ/mol, as the largest rise from the separate reactants, their complex or an intermediate", "methods_and_checks": ["Each cluster is a free molecule, whose name gives the bond that breaks after a dash, or as atoms 1 and 2 of its SMILES, and one step's rate isn't a film's etch rate. The functionals' values are def2-TZVPD single points by PySCF 2.15.1, in SMD water unless another continuum is named, on B3LYP-D4's structures, which a learned potential proposed, and with B3LYP-D4's vibrations. Any CCSD(T) is Psi4 1.11's DLPNO, with MP2's correction to the basis limit and ωB97M-V's solvation. The separate reactants are the cluster alone, and the etchant with its waters, each at 1 mol/L but for water, which is pure. Every method's barrier is along the path whose top is the lowest found by ωB97M-V, though it may start from a minimum beside that path, and every method's highest free energy is on that same path, which needn't be the lowest by the other methods. These calculations missed their check against measurements. ωB97M-V's barriers are 13 kJ/mol (17%) off on average for molecules in water, and order 49 of 53 clearly different pairs rightly, but its differences are about as far off as the measured ones are large. Against films' etch rates it's 27 kJ/mol (30%) off for Si, Ge and their compounds, and 44 (54%) too low for metals' oxides. It orders only 24 of 35 clear pairs of films rightly, and wrongly makes nitride faster than silica in dilute HF, and Ge slower than Si in H₂O₂.", "The etchant's parts start together, and the cost of bringing them together from a dilute bath is left out."]}, {"quantity": "the path's highest free energy above the separate reactants at 25 °C, in kJ/mol", "methods_and_checks": ["Each cluster is a free molecule, whose name gives the bond that breaks after a dash, or as atoms 1 and 2 of its SMILES, and one step's rate isn't a film's etch rate. The functionals' values are def2-TZVPD single points by PySCF 2.15.1, in SMD water unless another continuum is named, on B3LYP-D4's structures, which a learned potential proposed, and with B3LYP-D4's vibrations. Any CCSD(T) is Psi4 1.11's DLPNO, with MP2's correction to the basis limit and ωB97M-V's solvation. The separate reactants are the cluster alone, and the etchant with its waters, each at 1 mol/L but for water, which is pure. Every method's barrier is along the path whose top is the lowest found by ωB97M-V, though it may start from a minimum beside that path, and every method's highest free energy is on that same path, which needn't be the lowest by the other methods. These calculations missed their check against measurements. ωB97M-V's barriers are 13 kJ/mol (17%) off on average for molecules in water, and order 49 of 53 clearly different pairs rightly, but its differences are about as far off as the measured ones are large. Against films' etch rates it's 27 kJ/mol (30%) off for Si, Ge and their compounds, and 44 (54%) too low for metals' oxides. It orders only 24 of 35 clear pairs of films rightly, and wrongly makes nitride faster than silica in dilute HF, and Ge slower than Si in H₂O₂.", "The etchant's parts start together, and the cost of bringing them together from a dilute bath is left out."], "members": [{"member": "Si(NH₂)₃–NH₂", "ωB97M-V": 50.3, "PBE0-D3(BJ)": 50.6, "r²SCAN-D4": 47.4, "LC-ωPBE-D3(BJ)": 54.4, "CCSD(T)": 55.7, "ωB97M-V in C-PCM": 52.2}, {"member": "Si(NH₂)₃–NHSiH₃", "ωB97M-V": 68.6, "PBE0-D3(BJ)": 61.0, "r²SCAN-D4": 58.1, "LC-ωPBE-D3(BJ)": 71.9, "ωB97M-V in C-PCM": 66.1}, {"member": "Si(NH₂)₃–N(SiH₃)₂", "ωB97M-V": 68.2, "PBE0-D3(BJ)": 64.1, "r²SCAN-D4": 64.6, "LC-ωPBE-D3(BJ)": 71.7, "ωB97M-V in C-PCM": 69.1}], "agreement": {"margin": 4.0, "all methods": {"on_each_member's_sign": {"agree": 3, "disagree": 0}, "on_each_pair's_order": {"agree": 2, "disagree": 0, "too_close_to_tell": 1}}, "PBE0-D3(BJ) against ωB97M-V": {"on_each_member's_sign": {"agree": 3, "disagree": 0}, "on_each_pair's_order": {"agree": 2, "disagree": 0, "too_close_to_tell": 1}, "mean_difference": -3.8, "mean_absolute_difference_as_percent_of_the_mean_size": 6.4, "mean_absolute_difference_in_changes_between_members_as_percent_of_their_mean_size": 43.2}, "r²SCAN-D4 against ωB97M-V": {"on_each_member's_sign": {"agree": 3, "disagree": 0}, "on_each_pair's_order": {"agree": 2, "disagree": 0, "too_close_to_tell": 1}, "mean_difference": -5.67, "mean_absolute_difference_as_percent_of_the_mean_size": 9.1, "mean_absolute_difference_in_changes_between_members_as_percent_of_their_mean_size": 41.5}, "LC-ωPBE-D3(BJ) against ωB97M-V": {"on_each_member's_sign": {"agree": 3, "disagree": 0}, "on_each_pair's_order": {"agree": 2, "disagree": 0, "too_close_to_tell": 1}, "mean_difference": 3.63, "mean_absolute_difference_as_percent_of_the_mean_size": 5.8, "mean_absolute_difference_in_changes_between_members_as_percent_of_their_mean_size": 4.4}, "ωB97M-V in C-PCM against ωB97M-V": {"on_each_member's_sign": {"agree": 3, "disagree": 0}, "on_each_pair's_order": {"agree": 2, "disagree": 0, "too_close_to_tell": 1}, "mean_difference": 0.1, "mean_absolute_difference_as_percent_of_the_mean_size": 2.8, "mean_absolute_difference_in_changes_between_members_as_percent_of_their_mean_size": 24.0}}}]}